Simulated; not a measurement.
{"formula": "Ba2AuIn7", "space_group": "P4mm", "property": "orbital make-up of the electronic states", "method": {"name": "r²SCAN, with Löwdin's projections of the states", "program": "our DFT code", "known_error": "In our tests on 61 crystals, our DFT code and VASP agreed within 0.05 eV on a centre and 1 point on a share nine times in ten, but another choice of orbitals often changes a share by 10 to 60% of itself, and typically moves a centre by 0.1 eV, or by 0.3 for an early metal's d and 0.7 for a metal's p."}, "notes": ["Our DFT code projects the states on free atoms' orbitals, made orthogonal by Löwdin's method, and our own script averages over energy, so counts and shares are approximate.", "A shell's centre is the mean energy of the middle 80% of its filled states, over all its element's atoms, and its marks are the means around their 10% and 90% points. Its count includes its share of the bonds, so a formally empty shell has one too.", "Energies are from the Fermi level, and states are counted down to −12 eV, or −17 for Ba 5p, In 5s and In 5p. A shell may have gaps between its marks, so its centre is a mean and needn't be a level. Weight in a distant band can pull a mark far out, and the centre too.", "Densities of states are of both spins, and are converged to about 5%, except beside narrow peaks and in dips. Those at the Fermi level are averaged over about 0.1 eV, so beside a steep edge they take in its tail.", "The rest of the states lies in shells that aren't named, such as most elements' outer s, or in no orbital, as between the atoms. Most metals' empty p shells aren't projected on, so their neighbours' counts and shares take in part of that weight.", "The empty d shell of Ba is projected on for the shares, and not for the counts.", "The d shell of Ba is wide enough to take in part of the neighbours' states, so its weight at the Fermi level can be too high.", "These states are calculated without spin–orbit coupling, which would split Au 5d, Ba 5p and In 5p."], "caution": "The crystal's structure or ground state is in some doubt; see the notes after the results.", "values": {"filled_shells": {"Ba 5p": {"electrons_per_atom": 6.0, "centre_eV": -14.03, "lower_mark_eV": -14.2, "upper_mark_eV": -13.7}, "Au 5d": {"electrons_per_atom": 9.6, "centre_eV": -4.71, "lower_mark_eV": -5.5, "upper_mark_eV": -3.7}, "In 5s": {"electrons_per_atom": 1.2, "centre_eV": -5.5, "lower_mark_eV": -8.3, "upper_mark_eV": -1.7}, "In 5p": {"electrons_per_atom": 2.3, "centre_eV": -2.8, "lower_mark_eV": -7.5, "upper_mark_eV": -0.5}}, "states_at_the_fermi_level_per_eV_per_atom": 0.35, "mean_states_per_eV_per_atom_in_ranges_from_the_fermi_level": {"−1.5 to 0 eV": 0.49, "−0.3 to 0 eV": 0.39, "0 to 0.3 eV": 0.35, "0 to 1.5 eV": 0.36}, "shares_at_the_fermi_level_percent": {"In 5p": 61, "Ba 5d": 20, "In 5s": 11, "Au 5d": 2, "the rest": 5}, "states_at_the_fermi_level_per_eV_per_atom_of_its_element": {"Ba 5d": 0.35, "Au 5d": 0.077, "In 5s": 0.057, "In 5p": 0.31}}, "structure": {"cell": {"a": 4.888, "c": 12.14}, "sites": [["Ba", "1a", 0, 0, 0], ["Ba", "1b", 0.5, 0.5, 0.494], ["Au", "1a", 0, 0, 0.3731], ["In", "1a", 0, 0, 0.5983], ["In", "1b", 0.5, 0.5, 0.1152], ["In", "1b", 0.5, 0.5, 0.8805], ["In", "2c", 0.5, 0, 0.2574], ["In", "2c", 0.5, 0, 0.7423]], "relaxed_in": "r²SCAN", "starting_structure": "a guess, made by putting other elements into another crystal's structure, and relaxing or resizing it with learned potentials"}, "ground_state": {"method": "r²SCAN", "program": "our DFT code", "energy_above_hull_meV_per_atom": 0, "magnetic_order": "none"}, "notes_on_the_results": {"notes": ["Within 1.5 eV of the Fermi level the density of states, per eV and atom and averaged over about 0.1 eV, is highest (0.67) at −1.20 eV. It stays above half of that from −2.08 to +0.03 eV, which reaches beyond those 1.5 eV. Within 1.5 eV of the Fermi level it is lowest (0.21) at +0.60 eV.", "The remaining notes are on the crystal's structure and ground state.", "Learned potentials relaxed some other structures of this formula and put them higher, and DFT didn't calculate them, so one may still be lower."]}, "run_times": {"this_property": ["Our DFT code, r²SCAN single point with density of states, 2 runs (10 atoms, 147 k-points, 1,176-point k-mesh for the density of states): 27 to 40 s each on 16 vCPUs (AMD EPYC).", "Of these, the runs added for the analysis of the shells (methods run: r²SCAN) used 7.2 vCPU-minutes.", "Of these, the runs added for the analysis of the Fermi level (methods run: r²SCAN) used 11 vCPU-minutes.", "A calculation may also rest on runs that weren't added for it."]}}